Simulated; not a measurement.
{"film": "amorphous Ga–Zn oxide (Ga:Zn = 1:1)", "defect": "an added O₂ molecule", "series": "O₂ molecules in amorphous Ga–Zn oxide (Ga:Zn = 1:1), from site to site", "method": "Plane-wave PAW DFT in our DFT code, at the one k-point (¼, ¼, ¼) and at the film's own fixed lattice. r²SCAN found the structures, with the middle of a smooth cutoff at 330 eV in the searches and then at 540 eV. HSE06, DD-PBE0 and HISS are single points at those structures, at 510 eV. DD-PBE0 has 1/ε∞ = 0.306 of exact exchange, by the film's calculated ε∞, and HISS is a double range-separated hybrid. An even number of electrons was relaxed without spin, and then tested for a lower magnetic state in r²SCAN, but not in the hybrids. \"HSE06, relaxed\" is no single point, but has each structure converged again in HSE06. At each charge DFT relaxed starting structures about the site. Where a first round of those gave a form of the wanted sort, with an even number of electrons, a learned potential proposed more. The lowest form of that sort was taken, which needn't be the lowest in the cell. Where hops were searched, it then settled, step by step, into any lower minimum that it reaches with its charge kept, either over less than 0.2 eV or, if that minimum is no hop away, by a way no higher than its lowest hop. The film wasn't annealed about it. The two added O stay bonded: as a molecule at 0, a superoxide at −1 and a peroxide at −2. Unlike other even forms, the molecule was relaxed with spin, as a triplet, and has to keep at least 1.4 of its spin of 2 on its own atoms. Two separate added O may lie lower, and so may the charge −4, as two oxide ions. The first starts lay within about 3.5 Å of the chosen O, and were followed wherever they relaxed to. No dispersion correction was added, which would lower a molecule's energy in the film. Its turning and rattling are treated as harmonic vibrations, which is crude in a wide void. A hop moves the defect by over 1.5 Å, or changes which anions are bonded to each other. It keeps its charge all the way, and in r²SCAN has a barrier back of at least 0.15 eV. Ways on which the charge leaves for a band weren't aimed at, and don't count. A hop may only cross the void that it's in, and leaving that can take several times as much, so the lowest doesn't show how mobile it is. It starts beside its cell's widest void, so the barriers to leaving that are probably higher than those between narrower places. Only the triplet's moves to other voids were aimed at, and at most sites only to those in which the molecule has at least 1.6 of its spin. That shuts out narrow voids, and any where it shares its spin with the film's O. A way counts if it keeps 1.4 at every minimum, though it may have less at a saddle. Splitting, or bonding to the film's O as a singlet, may be easier. A hop's barrier is r²SCAN's highest saddle over the start, with no zero-point energy or correction for images. Where it has several, those within 0.1 eV of that one were tested too, and some lower ones, as where its prefactor is large. Its rate adds the waiting time over any of them that lengthens the wait by a quarter or more in some method. An untested one may still be the slowest. A rate is along that one way, and counts no time in any minimum but the start. A hop's end may fall further. A single hop may be undone, so these aren't the activation energies of diffusion. Climbing-image nudged elastic bands (NEBs) ran towards the likeliest neighbouring minima. A saddle was sought at each hump, and any that converged was relaxed down both sides, until saddles, or NEBs with no hump, joined the two ends, or a few rounds had run. The lowest hops found are given, with each sort of end in turn. Rates are from harmonic transition-state theory with quantum modes and no thermal expansion, times Skodje and Truhlar's tunnelling factor for a parabolic barrier. A prefactor is one saddle's rate divided by exp(−barrier/kT), so it includes the zero-point energy, which the barrier leaves out. Every method's rate has r²SCAN's prefactor, in which any other mode within 15 cm⁻¹ of zero counts as 15. The modes are the whole cell's, at the lower cutoff. Structures and charges are r²SCAN's. A way that was still unjoined after a few rounds of NEBs was dropped, unless those put it under every joined hop, in which case more were run. In, Ga and Zn count as bonded to O, F or N within 2.65, 2.35 and 2.5 Å, and to Cl within 0.35 more. Two anions are bonded within 2.1 Å, or 2.3 with Cl. A metal's count of O leaves out an added O₂. Its bond to O is broken or made if it passes that length by 0.15 Å on both sides.", "film's_making": "The film is modelled by 8 cubic, periodic and stoichiometric cells of 162 atoms, with no surface and no hydrogen of their own. A learned potential cooled each from a melt, at 10 K/ps from 1,900 to 700 K, at no pressure. r²SCAN relaxed the cells to zero pressure, though a cube keeps a shear stress of about 1 GPa, and aged them: it put a vacancy (neutral, and +2) or a proton at each O, or a hydride beside each metal atom, relaxed, undid that and relaxed again, and kept any form that was over 0.04 eV lower with no O–O or metal–metal bond. A wider search can still find lower ones. A sputtered or ALD film isn't made so, and its structure may differ.", "known_errors": "At 14 sites of seven such defects in two compositions, r²SCAN's search was repeated with about twice the starts and paths. Two, of F and Cl in an O's place, found lower starts and hadn't ended. Of the others' 14 lowest barriers, eight stayed within 0.05 eV, and six fell, by 3 to 23%, so a lower hop is often missed. Converged again in cells four times as large, in r²SCAN at the lower cutoff, 13 barriers moved by 0.06 eV (root mean square; 4% of their mean), and one of them by about 20%. Another, which moves 26 atoms, didn't converge there. At the same structures, 94 r²SCAN barriers, none of them O₂'s, differed in VASP by 0.05 eV (root mean square; 4% of their mean), and the oxide ion's by 9%. Against the RPA at the same structures, 131 barriers of F, Cl, N₂ and the oxide ion differed by 8% in r²SCAN, 4% in HSE06, 5% in DD-PBE0 and 14% in HISS (root mean squares, over their mean of 1.3 eV). These defects' prefactors weren't tested, and nor was the harmonic approximation.", "lab_check": "We know of no measured barrier or rate that is surely this defect's, so these values are unchecked.", "cell": {"atoms": "Ga36 Zn36 O90", "side_Å": 12.69, "film's_density_g/cm³": 5.17}, "site": "cell 7, site 116, an O that was chosen beside its cell's widest void", "charges": [{"charge": "0", "start": {"it_is": "a triplet O₂ molecule", "bonds": ["O–O at 1.209 Å"], "its_anions": [{"atom": "O", "its_metals_(and_how_many_O_each_has)": "none", "Bader_charge_e": 0.0, "spin": 0.98}, {"atom": "O", "its_metals_(and_how_many_O_each_has)": "Zn at 2.39 Å (4 O)", "Bader_charge_e": -0.08, "spin": 0.89}]}, "other_charges'_lowest_forms,_with_electrons_at_the_conduction_edge": {"−1": {"away_Å": 2.4, "over_this_start,_with_that_move_but_no_barrier_eV": {"r²SCAN": -0.91, "HSE06": -1.19, "DD-PBE0": -1.73, "HISS": -1.64, "HSE06, relaxed": -1.2}}, "−2": {"away_Å": 2.6, "over_this_start,_with_that_move_but_no_barrier_eV": {"r²SCAN": -1.16, "HSE06": -1.69, "DD-PBE0": -2.77, "HISS": -2.57, "HSE06, relaxed": -1.73}}}, "search": "12 relaxations at neighbouring places, 11 NEBs and 7 saddles, some of which may be the same", "hops": "None with a converged saddle, and its charge and spin kept all the way, was found within about 3.5 eV, which doesn't show that there is none.", "notes": ["In r²SCAN, HSE06, DD-PBE0, HISS and relaxed HSE06, another charge's lowest form lies under this one, so it may sooner change its charge in a film that has free electrons. Doing so in place may take more."]}], "note_on_the_runs": "A run of rough relaxations has up to four, with the time of all and the steps of the longest.", "run_times": ["rough r²SCAN relaxations of a search, in our DFT code, 3 runs (164 atoms): 726 to 3,045 s each on 8 vCPUs (AMD EPYC, AMD EPYC 9755, Intel Xeon).", "rough r²SCAN bands, with their saddles and descents, in our DFT code, 11 runs (164 atoms): 207 to 7,601 s each on 8 vCPUs (AMD EPYC, AMD EPYC 9755, Intel Xeon)."]}